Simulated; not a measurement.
{"film": "amorphous In–Ga–Zn oxide (In:Ga:Zn = 1:2:1)", "defect": "one added F", "series": "Added F atoms in amorphous In–Ga–Zn oxide (In:Ga:Zn = 1:2:1), from site to site", "method": "Plane-wave PAW DFT in our DFT code, at the one k-point (¼, ¼, ¼) and at the film's own fixed lattice. r²SCAN found the structures, with the middle of a smooth cutoff at 330 eV in the searches and then at 540 eV. HSE06, DD-PBE0 and HISS are single points at those structures, at 510 eV. DD-PBE0 has 1/ε∞ = 0.287 of exact exchange, by the film's calculated ε∞, and HISS is a double range-separated hybrid. An even number of electrons was relaxed without spin, and then tested for a lower magnetic state in r²SCAN, but not in the hybrids. \"HSE06, relaxed\" is no single point, but has each structure converged again in HSE06. At each charge DFT relaxed starting structures about the site. Where a first round of those gave a form of the wanted sort, with an even number of electrons, a learned potential proposed more. The lowest form of that sort was taken, which needn't be the lowest in the cell. Where hops were searched, it then settled, step by step, into any lower minimum that it reaches with its charge kept, either over less than 0.2 eV or, if that minimum is no hop away, by a way no higher than its lowest hop. The film wasn't annealed about it. Only the ion F⁻ was searched, between the film's atoms or in the place of an O that it pushes out. The first starts lay within about 3.5 Å of the chosen O, and were followed wherever they relaxed to. A hop moves the defect by over 1.5 Å, or changes which anions are bonded to each other. It keeps its charge all the way, and in r²SCAN has a barrier back of at least 0.15 eV. Ways on which the charge leaves for a band weren't aimed at, and don't count. A move of under 2.5 Å counts only if the ion both loses a metal and gains one. Changing places with an O was hardly searched. A hop may only cross the void that it's in, and leaving that can take several times as much, so the lowest doesn't show how mobile it is. A hop's barrier is r²SCAN's highest saddle over the start, with no zero-point energy or correction for images. Where it has several, those within 0.1 eV of that one were tested too, and some lower ones, as where its prefactor is large. Its rate adds the waiting time over any of them that lengthens the wait by a quarter or more in some method. An untested one may still be the slowest. A rate is along that one way, and counts no time in any minimum but the start. A hop's end may fall further. A single hop may be undone, so these aren't the activation energies of diffusion. Climbing-image nudged elastic bands (NEBs) ran towards the likeliest neighbouring minima. A saddle was sought at each hump, and any that converged was relaxed down both sides, until saddles, or NEBs with no hump, joined the two ends, or a few rounds had run. The lowest hops found are given, with each sort of end in turn. Rates are from harmonic transition-state theory with quantum modes and no thermal expansion, times Skodje and Truhlar's tunnelling factor for a parabolic barrier. A prefactor is one saddle's rate divided by exp(−barrier/kT), so it includes the zero-point energy, which the barrier leaves out. Every method's rate has r²SCAN's prefactor, in which any other mode within 15 cm⁻¹ of zero counts as 15. The modes are the whole cell's, at the lower cutoff. Structures and charges are r²SCAN's. A way that was still unjoined after a few rounds of NEBs was dropped, unless those put it under every joined hop, in which case more were run. In, Ga and Zn count as bonded to O, F or N within 2.65, 2.35 and 2.5 Å, and to Cl within 0.35 more. Two anions are bonded within 2.1 Å, or 2.3 with Cl. A metal's count of O leaves out an added O₂. Its bond to O is broken or made if it passes that length by 0.15 Å on both sides.", "film's_making": "The film is modelled by 8 cubic, periodic and stoichiometric cells of 171 atoms, with no surface and no hydrogen of their own. A learned potential cooled each from a melt, at 10 K/ps from 1,900 to 700 K, at no pressure. r²SCAN relaxed the cells to zero pressure, though a cube keeps a shear stress of about 1 GPa, and aged them: it put a vacancy (neutral, and +2) or a proton at each O, or a hydride beside each metal atom, relaxed, undid that and relaxed again, and kept any form that was over 0.04 eV lower with no O–O or metal–metal bond. A wider search can still find lower ones. A sputtered or ALD film isn't made so, and its structure may differ.", "known_errors": "At 14 sites of seven such defects in two compositions, r²SCAN's search was repeated with about twice the starts and paths. Two, of F and Cl in an O's place, found lower starts and hadn't ended. Of the others' 14 lowest barriers, eight stayed within 0.05 eV, and six fell, by 3 to 23%, so a lower hop is often missed. Converged again in cells four times as large, in r²SCAN at the lower cutoff, 13 barriers moved by 0.06 eV (root mean square; 4% of their mean), and one of them by about 20%. Another, which moves 26 atoms, didn't converge there. At the same structures, 94 r²SCAN barriers, none of them O₂'s, differed in VASP by 0.05 eV (root mean square; 4% of their mean), and the oxide ion's by 9%. Against the RPA at the same structures, 131 barriers of F, Cl, N₂ and the oxide ion differed by 8% in r²SCAN, 4% in HSE06, 5% in DD-PBE0 and 14% in HISS (root mean squares, over their mean of 1.3 eV). These defects' prefactors weren't tested, and nor was the harmonic approximation.", "lab_check": "We know of no measured barrier or rate that is surely this defect's, so these values are unchecked.", "cell": {"atoms": "In18 Ga36 Zn18 O99", "side_Å": 12.81, "film's_density_g/cm³": 5.66}, "site": "cell 7, site 159, an O that was chosen at random, apart from its cell's others", "charges": [{"charge": "−1", "start": {"it_is": "a fluoride ion", "its_anions": [{"atom": "F", "its_metals_(and_how_many_O_each_has)": "Ga at 1.90 Å (4 O), Ga at 2.10 Å (5 O)", "Bader_charge_e": -0.79}]}, "search": "21 relaxations at neighbouring places, 21 NEBs and 12 saddles, some of which may be the same", "hops": [{"hop": "F moves to another place", "its_move_Å": 3.99, "its_metals": {"kept": "none", "lost": "Ga2", "gained": "GaZn"}, "saddles_on_the_way": 1, "film's_change": {"furthest_move": "F by 3.99 Å", "move_over_0.5_Å": "1 F, 7 O, 1 Zn and 2 Ga", "bonds_broken": "4 Ga–O and 1 Zn–O", "bonds_made": "1 In–O, 4 Ga–O and 1 Zn–O"}, "saddle": {"its_unstable_mode_moves_most": "F", "its_anions": [{"atom": "F", "its_metals_(and_how_many_O_each_has)": "Ga at 1.88 Å (4 O), Zn at 1.99 Å (4 O)", "Bader_charge_e": -0.8}], "atoms_within_3.5_Å_of_the_moving_F_xyz": "F 0.00 0.00 0.00; Ga 0.60 1.35 -1.17; Zn -0.19 -0.54 1.91; O -0.02 0.11 -2.43; O -0.71 -2.19 0.94; O -0.59 1.42 2.07; O 2.14 1.46 -0.15; O -0.61 2.70 -0.68; Zn -1.90 -0.10 -2.12; Ga 2.59 0.70 1.49; O 1.74 -0.69 2.59; Ga 1.10 -1.31 -2.78; Zn -2.60 -1.93 0.78; Ga -2.33 1.82 1.67; O -3.05 -1.22 -0.97; O -3.01 -0.24 1.70", "imaginary_wavenumber_cm⁻¹": 91}, "end": {"it_is": "a fluoride ion", "its_anions": [{"atom": "F", "its_metals_(and_how_many_O_each_has)": "Ga at 2.06 Å (4 O), Zn at 2.06 Å (4 O)", "Bader_charge_e": -0.81}]}, "end_over_the_start_eV": {"r²SCAN": 0.71, "HSE06": 0.71, "DD-PBE0": 0.68, "HISS": 0.58, "HSE06, relaxed": 0.72}, "barrier_eV": {"r²SCAN": 1.05, "HSE06": 1.03, "DD-PBE0": 1.0, "HISS": 0.89, "HSE06, relaxed": 1.04}, "barrier's_range_across_methods": {"eV": 0.17, "percent_of_their_mean": 17}, "zero-point_change_eV": 0.08, "rates": {"100 °C": {"prefactor_THz": 0.18, "log10_of_the_rate_per_second": {"r²SCAN": -3.0, "HSE06": -2.7, "DD-PBE0": -2.3, "HISS": -0.7, "HSE06, relaxed": -2.9}, "range_in_decades": 2.3}, "250 °C": {"prefactor_THz": 0.26, "log10_of_the_rate_per_second": {"r²SCAN": 1.3, "HSE06": 1.5, "DD-PBE0": 1.8, "HISS": 2.9, "HSE06, relaxed": 1.4}, "range_in_decades": 1.6}, "400 °C": {"prefactor_THz": 0.31, "log10_of_the_rate_per_second": {"r²SCAN": 3.6, "HSE06": 3.8, "DD-PBE0": 4.0, "HISS": 4.9, "HSE06, relaxed": 3.7}, "range_in_decades": 1.2}}}, {"hop": "F moves to another place", "its_move_Å": 2.78, "its_metals": {"kept": "none", "lost": "Ga2", "gained": "InGaZn"}, "saddles_on_the_way": 1, "film's_change": {"furthest_move": "F by 2.78 Å", "move_over_0.5_Å": "1 F, 7 O, 3 Ga and 2 Zn", "bonds_broken": "1 In–O, 4 Ga–O and 1 Zn–O", "bonds_made": "4 Ga–O and 1 Zn–O"}, "saddle": {"its_unstable_mode_moves_most": "F", "its_anions": [{"atom": "F", "its_metals_(and_how_many_O_each_has)": "Ga at 2.12 Å (4 O), Zn at 2.17 Å (4 O), Ga at 2.34 Å (4 O)", "Bader_charge_e": -0.82}], "atoms_within_3.5_Å_of_the_moving_F_xyz": "F 0.00 0.00 0.00; Ga -0.44 -2.00 0.55; Zn 1.51 0.16 1.55; Ga -0.04 -0.52 -2.28; O 0.00 -2.11 -1.26; O 1.12 -1.80 1.52; O 0.52 1.77 1.91; O -1.29 0.81 -2.25; O -2.00 -1.81 1.45; Ga -1.27 1.98 2.02; O 3.10 -0.37 0.52; In 2.64 -1.40 -1.19; O 1.74 -0.23 -2.70; O -1.84 2.69 0.36; O -2.59 -1.55 -1.36", "imaginary_wavenumber_cm⁻¹": 104}, "end": {"it_is": "a fluoride ion", "its_anions": [{"atom": "F", "its_metals_(and_how_many_O_each_has)": "Ga at 2.02 Å (4 O), Zn at 2.27 Å (5 O), In at 2.35 Å (4 O)", "Bader_charge_e": -0.81}]}, "end_over_the_start_eV": {"r²SCAN": 0.78, "HSE06": 0.77, "DD-PBE0": 0.74, "HISS": 0.67, "HSE06, relaxed": 0.77}, "barrier_eV": {"r²SCAN": 1.2, "HSE06": 1.18, "DD-PBE0": 1.16, "HISS": 1.11, "HSE06, relaxed": 1.18}, "barrier's_range_across_methods": {"eV": 0.09, "percent_of_their_mean": 8}, "zero-point_change_eV": 0.04, "rates": {"100 °C": {"prefactor_THz": 1.3, "log10_of_the_rate_per_second": {"r²SCAN": -4.1, "HSE06": -3.8, "DD-PBE0": -3.6, "HISS": -2.8, "HSE06, relaxed": -3.8}, "range_in_decades": 1.3}, "250 °C": {"prefactor_THz": 1.8, "log10_of_the_rate_per_second": {"r²SCAN": 0.7, "HSE06": 0.9, "DD-PBE0": 1.1, "HISS": 1.6, "HSE06, relaxed": 0.9}, "range_in_decades": 0.9}, "400 °C": {"prefactor_THz": 2.0, "log10_of_the_rate_per_second": {"r²SCAN": 3.3, "HSE06": 3.5, "DD-PBE0": 3.6, "HISS": 4.0, "HSE06, relaxed": 3.5}, "range_in_decades": 0.7}}, "notes": ["Much of the cell rearranges on the way, so its barrier and prefactor may depend strongly on the cell's size."]}], "barriers_of_the_other_hops_that_were_found,_in_r²SCAN_at_the_lower_cutoff_eV": [1.71]}], "note_on_the_runs": "A run of rough relaxations has up to four, with the time of all and the steps of the longest.", "run_times": ["rough r²SCAN relaxations of a search, in our DFT code, 6 runs (172 atoms): 157 to 809 s each on 4 vCPUs (AMD EPYC, Intel Xeon).", "rough r²SCAN bands, with their saddles and descents, in our DFT code, 21 runs (172 atoms): 350 to 4,807 s each on 4 vCPUs (AMD EPYC, AMD EPYC 9755, Intel Xeon).", "r²SCAN saddle search and single point, in our DFT code, 2 runs (172 atoms): 325 to 365 s each on 8 vCPUs (AMD EPYC 9755).", "single points in HSE06, DD-PBE0, HISS, with the search for lower states, in our DFT code, 4 runs (172 atoms): 912 to 2,121 s each on 16 vCPUs (AMD EPYC 9755, Intel Xeon, Intel Xeon 6975P-C, Intel Xeon Platinum 8175M).", "HSE06 saddle search and single point, in our DFT code, 2 runs (172 atoms): 782 to 812 s each on 16 vCPUs (AMD EPYC, Intel Xeon).", "r²SCAN relaxation and single point, in our DFT code, 2 runs (172 atoms): 290 to 346 s each on 8 vCPUs (AMD EPYC 9755).", "HSE06 relaxation and single point, in our DFT code, 2 runs (172 atoms): 646 to 716 s each on 16 vCPUs (AMD EPYC 9755).", "the whole cell's rough r²SCAN force constants, by finite differences, in our DFT code, 3 runs (172 atoms): 20,705 to 30,139 s each on 4 vCPUs (Intel Xeon)."]}